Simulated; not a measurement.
{"formula": "GaMo4Te4S4", "space_group": "F-43m", "property": "band gap", "method": {"name": "HSE06, without phonons or spin–orbit coupling", "program": "dft", "known_error": "We have no test on such magnets, and in our tests on 44 magnetic insulators of 3d metals HSE06 missed the measured gap by 0.7 eV on average."}, "notes": ["The least direct gap is taken within one spin.", "Spin–orbit coupling, which is left out, may narrow this gap.", "In our tests on 257 tellurides, it took 0.2 eV off the gap in the median, and up to 0.6.", "An atomic sphere holds only a third to three quarters of a 4d or 5d ion's spin.", "The remaining notes are on the crystal's structure and ground state.", "r²SCAN can choose the wrong magnetic order, or give one to a crystal that really has none."], "caution": "Some of these results are doubtful; see the notes after them.", "structure": {"cell": {"a": 10.658}, "sites": [["Ga", "4a", 0, 0, 0], ["Mo", "16e", 0.4064, 0.4064, 0.4064], ["Te", "16e", 0.137, 0.137, 0.137], ["S", "16e", 0.6237, 0.6237, 0.6237]], "relaxed_in": "r²SCAN", "starting_structure": "a guess, made by putting other elements into another crystal's structure, and relaxing or resizing it with learned potentials"}, "values": {"band_gap_eV": 0.86, "gap_type": "between opposite spins", "valence_top_at": "Γ", "conduction_bottom_at": "X", "least_direct_gap_eV": 1.06, "least_direct_gap_at": "Γ", "band_gap_with_spin_orbit_eV": null, "sizes_of_the_largest_moments_within_atomic_spheres_μB": {"Mo": 0.21}}, "ground_state": {"method": "r²SCAN", "program": "dft", "energy_above_hull_meV_per_atom": 0, "band_gap_eV": 0.33, "band_gap_with_spin_orbit_eV": 0.23, "magnetic_order": "ferromagnetic", "kind_of_order_is_decided_in_this_method": false}, "notes_on_the_results": {"notes": ["The valence top is in the majority spin, and the conduction bottom in the other.", "HSE06 can hold up moments and open a false gap in a compound of a 4d or 5d metal that is really a metal, as many ruthenates and molybdates are.", "HSE06 with spin–orbit coupling isn't set up here for magnets. The change that the coupling makes in r²SCAN would leave a gap of 0.76 eV, but what it does to this partly filled shell there needn't hold in HSE06.", "The remaining notes are on the crystal's structure and ground state.", "The magnetic order is undecided, since no other order was obtained on this structure.", "A distortion to a lower symmetry strains the crystal by up to 0.9% and shifts atoms by up to 0.05 Å, which is averaged out in the structure that is given."]}, "run_times": {"this_property": ["HSE06 single point with band energies, 2 runs (13 atoms, 3×3×3 k-mesh, bands at 6 k-points, spin-polarised): 59 to 68 s each on 16 vCPUs (AMD EPYC).", "PBEsol+U single point, 2 runs (13 atoms, 2×2×2 k-mesh, spin-polarised): 7 to 9 s each on 4 vCPUs (AMD EPYC).", "PBEsol+U search for the lowest filling of the orbitals (13 atoms, 2×2×2 k-mesh, spin-polarised, light settings): 3.9 min on 4 vCPUs (AMD EPYC).", "Together these used 50 vCPU-minutes."]}}